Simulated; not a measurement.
{"material": "P4/nmm CaHBr(001) on Pnma LaRhO₃(001)", "family": "junctions of semiconductors and insulators", "design": {"substrate": "LaRhO3", "film": "CaHBr", "fit": 1}, "method": "One abrupt interface between two stoichiometric slabs in vacuum, at 0 K, with the film strained to the substrate. Indices are on the axes of each space group's standard setting. Each crystal was relaxed beforehand in r²SCAN+rVV10 in VASP. The learned potential PET-MAD ranked its faces and endings, and with D3 chose the arrangement, and but for magnetic metals and some other magnets set the film's thinning and inner displacements and each slab's far face, which DFT holds as they are. r²SCAN+rVV10 in our DFT code (PAW, 480 eV, dipole correction) relaxed up to 6 Å on each side of the interface, and the same atoms of each slab alone, for up to three pairs of endings. The values are those of the pair with the highest work of separation less the cost of its two cuts, which is the potential's less what the bare slabs gain in DFT. Band edges are those of the unstrained bulk crystals in HSE06, plus any spin–orbit shift from r²SCAN in VASP, lined up by the atoms' potentials in each slab's middle, and followed to the interface along any field there.", "check_against_measurements": {"summary": "The valence offsets were compared with published measurements on 103 pairs, whatever face was measured, and the conduction offsets on 40, many of them derived from measured gaps. They were 0.91 and 0.93 eV off (root mean square). Half of the valence offsets were within 0.38 eV, but 19 missed by over 1 eV, and the worst by 3.9 eV. Sorted afterwards, those with a face that is said to be made neutral by a partly filled plane, or with a warning of a field, did no better than predicting no change, and those with a gap of over 6 eV were about 1.2 eV off. The work and the dipole are unchecked. About a fifth of the library was added after this comparison: most of its magnets, ordered alloys and semimetals, every crystal of over 24 atoms, and those with Pr, Nd or a noble gas.", "properties": {"valence offset": {"bar": "missed, with a mean error in a change of 0.92 eV, against a bar of 0.35 and 1.76 for predicting no change", "least_change_taken_as_resolved": "0.95 eV"}, "conduction offset": {"bar": "missed, with a mean error in a change of 0.70 eV, against a bar of 0.35 and 1.42 for predicting no change", "least_change_taken_as_resolved": "0.95 eV"}}}, "warnings": ["Nothing tests how far the two crystals would react in time, or whether this interface could be grown. Other faces, endings or oxygen contents can give very different values."], "substrate": {"formula": "LaRhO3", "space_group": "Pnma", "lattice_lengths_A": [5.721, 7.881, 5.514], "face": "(001)", "cells_in_the_ending": 1, "outer_planes_before_relaxing": "O₂, O at 0.5 Å, La₂Rh₂ at 1.1 Å, O at 1.6 Å", "on_the_relaxed_bare_face": "each element's outermost atom lies at a depth of 0.0 Å for O, 0.8 Å for La and 1.0 Å for Rh", "hse06_gap_eV": 2.15, "r2scan_rvv10_gap_without_spin_orbit_coupling_eV": 0.87, "spin_orbit_coupling_included": true, "bare_ionisation_energy_eV": 5.55, "bare_electron_affinity_eV": 3.4}, "film": {"formula": "CaHBr", "space_group": "P4/nmm", "lattice_lengths_A": [3.84, 3.84, 7.88], "face": "(001)", "cells_in_the_ending": 1, "outer_planes_before_relaxing": "Br, Ca at 1.3 Å, H₂ at 2.6 Å", "on_the_relaxed_bare_face": "each element's outermost atom lies at a depth of 0.0 Å for Br, 1.3 Å for Ca and 2.6 Å for H", "note": "The lattice lengths are the unstrained crystal's, and the bare levels the strained film's.", "hse06_gap_eV": 5.15, "r2scan_rvv10_gap_without_spin_orbit_coupling_eV": 4.43, "spin_orbit_coupling_included": true, "bare_ionisation_energy_eV": 7.44, "bare_electron_affinity_eV": 2.29}, "fit": "6 cells of CaHBr(001) on 2 of LaRhO₃(001), with [100] along [010], in 90.2 Å² and 268 atoms; the film is strained by +2.6% and −0.7% in the plane and −1.6% along its normal", "values": {"valence_offset_eV": -1.14, "conduction_offset_eV": 1.86, "work_of_separation_J_per_m2": 0.45, "shortest_distance_across_A": 2.59, "interface_dipole_eV": 0.75, "alignment": "straddling (type I), with the lower conduction edge in LaRhO₃ and the higher valence edge in LaRhO₃"}, "standard_errors": {}, "definitions": {"valence_offset_eV": "The film's valence edge less the substrate's.", "conduction_offset_eV": "The film's conduction edge less the substrate's.", "work_of_separation_J_per_m2": "The energy to part the interface into two relaxed slabs, with the film still strained.", "shortest_distance_across_A": "The shortest distance between an atom of the substrate and one of the film.", "interface_dipole_eV": "How far joining raises the film's levels against the substrate's, from where a common vacuum level puts them."}, "search": ["the learned potential PET-MAD, with D3's dispersion, relaxed 32 placings, and has a work of separation of 0.53 J/m² for this one", "LaRhO₃ ends, before relaxing and in one cell of its face, in O₂, O at 0.5 Å, La₂Rh₂ at 1.1 Å, O at 1.6 Å", "CaHBr ends, before relaxing and in one cell of its face, in Br, Ca at 1.3 Å, H₂ at 2.6 Å"], "other_endings": [], "bonding": "shortest distance across 2.59 Å (Ca–O, the film's atom first); contacts within 1.17 times their covalent radii and 0.7 Å of both atoms' shortest: Ca–O 2.2 per nm² at 2.59 Å, Br–La 5.5 per nm² at 3.06–3.55 Å", "structure": {"cell_A": [[0.0, 7.881, 0.0], [-11.442, 0.0, 0.0], [0.0, 0.0, 57.6]], "symbols": "O O O La Rh Rh La O O O O O O La Rh Rh La O O O O O O La Rh Rh La O O O O O O La Rh Rh La O O O O O O La Rh Rh La O O O O O O La Rh Rh La O O O O O O La Rh Rh La O O O O O O La Rh Rh La O O O O O O La Rh Rh La O O O O O O La Rh Rh La O O O O O O La Rh Rh La O O O O O O La Rh Rh La O O O O O O La Rh Rh La O O O O O O La Rh Rh La O O O O O O La Rh Rh La O O O O O O La Rh Rh La O O O Br Ca H H Ca Br Br Ca H H Ca Br Br Ca H H Ca Br Br Ca H H Ca Br Br Ca H H Ca Br Br Ca H H Ca Br Br Ca H H Ca Br Br Ca H H Ca Br Br Ca H H Ca Br Br Ca H H Ca Br Br Ca H H Ca Br Br Ca H H Ca Br Br Ca H H Ca Br Br Ca H H Ca Br Br Ca H H Ca Br Br Ca H H Ca Br Br Ca H H Ca Br Br Ca H H Ca Br", "substrate_atoms": 160, "positions_from_the_learned_potential_A": [[-4.74, 4.11, 6.9], [-4.74, 7.74, 6.9], [-2.99, 1.98, 7.41], [-0.18, 5.93, 7.7], [-3.04, 0.03, 7.91], [-3.04, 3.93, 7.92], [-5.44, 1.98, 7.71], [-2.65, 5.92, 8.11], [-1.18, 3.58, 8.87], [-1.17, 0.38, 8.87], [-4.0, 3.55, 9.6], [-3.97, 0.35, 9.63], [-5.55, 5.91, 9.99], [-2.46, 1.97, 10.47], [-5.73, 0.0, 10.54], [-5.73, 3.94, 10.54], [-3.16, 5.91, 10.59], [-0.13, 1.97, 11.11], [-1.72, 4.34, 11.64], [-1.71, 7.48, 11.64], [-4.57, 4.33, 12.24], [-4.57, 7.49, 12.24], [-2.99, 1.97, 12.78], [-0.35, 5.91, 13.23], [-2.86, 0.0, 13.31], [-2.86, 3.94, 13.31], [-5.37, 1.97, 13.4], [-2.73, 5.91, 13.85], [-1.15, 3.55, 14.39], [-1.15, 0.39, 14.39], [-4.01, 3.55, 14.99], [-4.01, 0.39, 14.99], [-5.59, 5.91, 15.53], [-2.51, 1.97, 15.99], [-5.72, 0.0, 16.07], [-5.72, 3.94, 16.07], [-3.21, 5.91, 16.15], [-0.13, 1.97, 16.61], [-1.71, 4.33, 17.15], [-1.71, 7.49, 17.15], [-4.57, 4.33, 17.75], [-4.57, 7.49, 17.75], [-2.99, 1.97, 18.29], [-0.35, 5.91, 18.74], [-2.86, 0.0, 18.83], [-2.86, 3.94, 18.83], [-5.37, 1.97, 18.91], [-2.73, 5.91, 19.36], [-1.15, 3.55, 19.91], [-1.15, 0.39, 19.91], [-4.01, 3.55, 20.51], [-4.01, 0.39, 20.51], [-5.59, 5.91, 21.05], [-2.51, 1.97, 21.5], [-5.72, 0.0, 21.58], [-5.72, 3.94, 21.58], [-3.21, 5.91, 21.67], [-0.13, 1.97, 22.12], [-1.71, 4.33, 22.66], [-1.71, 7.49, 22.66], [-4.58, 4.32, 23.26], [-4.58, 7.5, 23.26], [-2.94, 1.97, 23.81], [-0.32, 5.91, 24.25], [-2.86, 7.88, 24.37], [-2.85, 3.94, 24.37], [-5.27, 1.97, 24.43], [-2.7, 5.91, 24.87], [-1.16, 3.57, 25.37], [-1.15, 0.37, 25.37], [-3.92, 3.63, 26.11], [-3.91, 0.3, 26.11], [-5.33, 5.91, 26.78], [-2.51, 1.97, 27.16], [-5.83, 7.85, 26.89], [-5.83, 3.96, 26.89], [-2.77, 5.91, 27.16], [-0.08, 1.97, 27.54], [-1.74, 4.05, 28.36], [-1.74, 7.77, 28.36], [-10.46, 4.11, 6.9], [-10.46, 7.74, 6.9], [-8.71, 1.98, 7.41], [-5.9, 5.93, 7.7], [-8.76, 0.03, 7.91], [-8.76, 3.93, 7.92], [-11.16, 1.98, 7.71], [-8.37, 5.92, 8.11], [-6.9, 3.58, 8.87], [-6.89, 0.38, 8.87], [-9.72, 3.55, 9.6], [-9.69, 0.35, 9.63], [-11.27, 5.91, 9.99], [-8.18, 1.97, 10.47], [-0.01, 0.0, 10.54], [-0.01, 3.94, 10.54], [-8.88, 5.91, 10.59], [-5.85, 1.97, 11.11], [-7.44, 4.34, 11.64], [-7.43, 7.48, 11.64], [-10.3, 4.33, 12.24], [-10.3, 7.49, 12.24], [-8.71, 1.97, 12.78], [-6.07, 5.91, 13.23], [-8.58, 0.0, 13.31], [-8.58, 3.94, 13.31], [-11.09, 1.97, 13.4], [-8.45, 5.91, 13.85], [-6.87, 3.55, 14.39], [-6.87, 0.39, 14.39], [-9.73, 3.55, 14.99], [-9.73, 0.39, 14.99], [-11.31, 5.91, 15.53], [-8.23, 1.97, 15.99], [0.0, 0.0, 16.07], [0.0, 3.94, 16.07], [-8.93, 5.91, 16.15], [-5.85, 1.97, 16.61], [-7.44, 4.33, 17.15], [-7.44, 7.49, 17.15], [-10.3, 4.33, 17.75], [-10.3, 7.49, 17.75], [-8.71, 1.97, 18.29], [-6.07, 5.91, 18.74], [-8.58, 0.0, 18.83], [-8.58, 3.94, 18.83], [-11.09, 1.97, 18.91], [-8.45, 5.91, 19.36], [-6.87, 3.55, 19.91], [-6.87, 0.39, 19.91], [-9.73, 3.55, 20.51], [-9.73, 0.39, 20.51], [-11.31, 5.91, 21.05], [-8.23, 1.97, 21.5], [0.0, 0.0, 21.58], [0.0, 3.94, 21.58], [-8.93, 5.91, 21.67], [-5.85, 1.97, 22.12], [-7.44, 4.33, 22.66], [-7.44, 7.49, 22.66], [-10.31, 4.33, 23.26], [-10.3, 7.49, 23.25], [-8.75, 1.97, 23.8], [-6.02, 5.91, 24.3], [-8.6, 7.88, 24.35], [-8.6, 3.94, 24.35], [-11.08, 1.97, 24.44], [-8.42, 5.91, 24.91], [-6.83, 3.57, 25.23], [-6.83, 0.38, 25.23], [-9.81, 3.58, 26.0], [-9.81, 0.36, 26.0], [-0.09, 5.91, 26.65], [-8.26, 1.96, 27.08], [-0.15, 0.04, 27.09], [-0.15, 3.9, 27.09], [-8.92, 5.91, 27.18], [-5.87, 1.97, 27.32], [-7.59, 4.16, 27.81], [-7.59, 7.66, 27.81], [-5.41, 3.94, 50.7], [-3.5, 1.96, 49.37], [-5.41, 1.96, 48.09], [-3.5, 3.93, 48.09], [-5.41, 3.93, 46.81], [-3.5, 1.96, 45.53], [-5.41, 3.93, 42.91], [-3.5, 1.96, 41.62], [-5.41, 1.96, 40.34], [-3.5, 3.93, 40.35], [-5.4, 3.93, 39.07], [-3.5, 1.96, 37.78], [-5.41, 3.93, 35.16], [-3.42, 1.96, 33.77], [-5.42, 1.96, 32.7], [-3.48, 3.94, 32.52], [-5.48, 3.93, 31.52], [-3.76, 1.97, 30.04], [-1.59, 3.94, 50.7], [-11.13, 1.96, 49.37], [-1.59, 1.96, 48.09], [-11.13, 3.93, 48.09], [-1.6, 3.93, 46.81], [-11.12, 1.96, 45.53], [-1.59, 3.93, 42.91], [-11.13, 1.96, 41.62], [-1.59, 1.96, 40.34], [-11.12, 3.93, 40.35], [-1.59, 3.93, 39.07], [-11.12, 1.96, 37.78], [-1.59, 3.93, 35.16], [-11.22, 1.96, 33.71], [-1.63, 1.95, 32.39], [-11.17, 3.98, 32.54], [-1.59, 3.96, 30.74], [-10.88, 1.96, 30.27], [-9.22, 3.94, 50.7], [-7.31, 1.96, 49.37], [-9.22, 1.96, 48.09], [-7.32, 3.93, 48.09], [-9.22, 3.93, 46.81], [-7.31, 1.96, 45.53], [-9.22, 3.93, 42.91], [-7.31, 1.96, 41.62], [-9.22, 1.96, 40.34], [-7.31, 3.93, 40.35], [-9.22, 3.93, 39.07], [-7.31, 1.96, 37.78], [-9.22, 3.93, 35.16], [-7.31, 1.96, 34.04], [-9.18, 1.96, 32.75], [-7.31, 3.92, 32.78], [-9.16, 3.94, 31.55], [-7.34, 1.96, 30.27], [-5.41, 7.88, 50.7], [-3.5, 5.9, 49.37], [-5.41, 5.91, 48.09], [-3.5, 7.87, 48.09], [-5.41, 7.87, 46.81], [-3.5, 5.9, 45.53], [-5.41, 7.87, 42.91], [-3.5, 5.9, 41.62], [-5.41, 5.9, 40.34], [-3.5, 7.87, 40.35], [-5.4, 7.87, 39.07], [-3.5, 5.9, 37.78], [-5.41, 7.87, 35.16], [-3.42, 5.9, 33.76], [-5.41, 5.9, 32.72], [-3.47, 7.87, 32.52], [-5.48, 0.01, 31.52], [-3.83, 5.91, 30.08], [-1.59, 7.88, 50.7], [-11.13, 5.9, 49.37], [-1.59, 5.91, 48.09], [-11.13, 7.87, 48.09], [-1.6, 7.87, 46.81], [-11.12, 5.9, 45.53], [-1.59, 7.87, 42.91], [-11.13, 5.9, 41.62], [-1.59, 5.9, 40.34], [-11.12, 7.87, 40.35], [-1.59, 7.87, 39.07], [-11.12, 5.9, 37.78], [-1.59, 7.87, 35.16], [-11.21, 5.9, 33.8], [-1.58, 5.9, 32.31], [-11.17, 7.83, 32.54], [-1.59, 7.85, 30.75], [-10.82, 5.91, 29.93], [-9.22, 7.88, 50.7], [-7.31, 5.9, 49.37], [-9.22, 5.91, 48.09], [-7.32, 7.87, 48.09], [-9.22, 7.87, 46.81], [-7.31, 5.9, 45.53], [-9.22, 7.87, 42.91], [-7.31, 5.9, 41.62], [-9.22, 5.9, 40.34], [-7.31, 7.87, 40.35], [-9.22, 7.87, 39.07], [-7.31, 5.9, 37.78], [-9.22, 7.87, 35.16], [-7.31, 5.9, 34.0], [-9.23, 5.9, 32.73], [-7.31, 0.01, 32.79], [-9.16, 7.87, 31.56], [-7.31, 5.91, 30.37]], "relaxed_positions_A": [[-4.74, 4.11, 6.9], [-4.74, 7.74, 6.9], [-2.99, 1.98, 7.41], [-0.18, 5.93, 7.7], [-3.04, 0.03, 7.91], [-3.04, 3.93, 7.92], [-5.44, 1.98, 7.71], [-2.65, 5.92, 8.11], [-1.18, 3.58, 8.87], [-1.17, 0.38, 8.87], [-4.0, 3.55, 9.6], [-3.97, 0.35, 9.63], [-5.55, 5.91, 9.99], [-2.46, 1.97, 10.47], [-5.73, 0.0, 10.54], [-5.73, 3.94, 10.54], [-3.16, 5.91, 10.59], [-0.13, 1.97, 11.11], [-1.72, 4.34, 11.64], [-1.71, 7.48, 11.64], [-4.57, 4.33, 12.24], [-4.57, 7.49, 12.24], [-2.99, 1.97, 12.78], [-0.35, 5.91, 13.23], [-2.86, 0.0, 13.31], [-2.86, 3.94, 13.31], [-5.37, 1.97, 13.4], [-2.73, 5.91, 13.85], [-1.15, 3.55, 14.39], [-1.15, 0.39, 14.39], [-4.01, 3.55, 14.99], [-4.01, 0.39, 14.99], [-5.59, 5.91, 15.53], [-2.51, 1.97, 15.99], [-5.72, 0.0, 16.07], [-5.72, 3.94, 16.07], [-3.21, 5.91, 16.15], [-0.13, 1.97, 16.61], [-1.71, 4.33, 17.15], [-1.71, 7.49, 17.15], [-4.57, 4.33, 17.75], [-4.57, 7.49, 17.75], [-2.99, 1.97, 18.29], [-0.35, 5.91, 18.74], [-2.86, 0.0, 18.83], [-2.86, 3.94, 18.83], [-5.37, 1.97, 18.91], [-2.73, 5.91, 19.36], [-1.15, 3.55, 19.91], [-1.15, 0.39, 19.91], [-4.01, 3.55, 20.51], [-4.01, 0.39, 20.51], [-5.59, 5.91, 21.05], [-2.51, 1.97, 21.5], [-5.72, 0.0, 21.58], [-5.72, 3.94, 21.58], [-3.21, 5.91, 21.67], [-0.13, 1.97, 22.12], [-1.71, 4.33, 22.66], [-1.71, 7.49, 22.66], [-4.56, 4.32, 23.26], [-4.56, 7.5, 23.26], [-2.91, 1.97, 23.83], [-0.31, 5.91, 24.23], [-2.85, 7.87, 24.36], [-2.85, 3.95, 24.36], [-5.27, 1.97, 24.43], [-2.72, 5.91, 24.86], [-1.12, 3.66, 25.3], [-1.12, 0.28, 25.3], [-3.95, 3.63, 26.05], [-3.95, 0.31, 26.05], [-5.36, 5.91, 26.78], [-2.67, 1.97, 27.27], [-5.85, 7.85, 26.87], [-5.85, 3.97, 26.87], [-2.83, 5.91, 27.18], [-0.29, 1.97, 27.47], [-1.82, 4.06, 28.32], [-1.82, 7.76, 28.32], [-10.46, 4.11, 6.9], [-10.46, 7.74, 6.9], [-8.71, 1.98, 7.41], [-5.9, 5.93, 7.7], [-8.76, 0.03, 7.91], [-8.76, 3.93, 7.92], [-11.16, 1.98, 7.71], [-8.37, 5.92, 8.11], [-6.9, 3.58, 8.87], [-6.89, 0.38, 8.87], [-9.72, 3.55, 9.6], [-9.69, 0.35, 9.63], [-11.27, 5.91, 9.99], [-8.18, 1.97, 10.47], [-0.01, 0.0, 10.54], [-0.01, 3.94, 10.54], [-8.88, 5.91, 10.59], [-5.85, 1.97, 11.11], [-7.44, 4.34, 11.64], [-7.43, 7.48, 11.64], [-10.3, 4.33, 12.24], [-10.3, 7.49, 12.24], [-8.71, 1.97, 12.78], [-6.07, 5.91, 13.23], [-8.58, 0.0, 13.31], [-8.58, 3.94, 13.31], [-11.09, 1.97, 13.4], [-8.45, 5.91, 13.85], [-6.87, 3.55, 14.39], [-6.87, 0.39, 14.39], [-9.73, 3.55, 14.99], [-9.73, 0.39, 14.99], [-11.31, 5.91, 15.53], [-8.23, 1.97, 15.99], [0.0, 0.0, 16.07], [0.0, 3.94, 16.07], [-8.93, 5.91, 16.15], [-5.85, 1.97, 16.61], [-7.44, 4.33, 17.15], [-7.44, 7.49, 17.15], [-10.3, 4.33, 17.75], [-10.3, 7.49, 17.75], [-8.71, 1.97, 18.29], [-6.07, 5.91, 18.74], [-8.58, 0.0, 18.83], [-8.58, 3.94, 18.83], [-11.09, 1.97, 18.91], [-8.45, 5.91, 19.36], [-6.87, 3.55, 19.91], [-6.87, 0.39, 19.91], [-9.73, 3.55, 20.51], [-9.73, 0.39, 20.51], [-11.31, 5.91, 21.05], [-8.23, 1.97, 21.5], [0.0, 0.0, 21.58], [0.0, 3.94, 21.58], [-8.93, 5.91, 21.67], [-5.85, 1.97, 22.12], [-7.44, 4.33, 22.66], [-7.44, 7.49, 22.66], [-10.28, 4.34, 23.24], [-10.28, 7.48, 23.24], [-8.76, 1.97, 23.8], [-6.02, 5.91, 24.3], [-8.61, 7.88, 24.34], [-8.61, 3.94, 24.34], [-11.1, 1.97, 24.44], [-8.42, 5.91, 24.9], [-6.84, 3.57, 25.22], [-6.84, 0.37, 25.22], [-9.85, 3.58, 26.0], [-9.85, 0.36, 26.0], [-0.03, 5.91, 26.63], [-8.25, 1.97, 27.07], [-0.24, 0.03, 27.05], [-0.24, 3.9, 27.05], [-8.94, 5.91, 27.2], [-5.79, 1.97, 27.29], [-7.62, 4.14, 27.78], [-7.62, 7.67, 27.78], [-5.44, 3.94, 50.76], [-3.53, 1.97, 49.42], [-5.44, 1.97, 48.15], [-3.53, 3.94, 48.15], [-5.44, 3.94, 46.87], [-3.53, 1.97, 45.59], [-5.44, 3.93, 42.97], [-3.53, 1.96, 41.68], [-5.44, 1.97, 40.4], [-3.52, 3.93, 40.41], [-5.43, 3.94, 39.13], [-3.53, 1.97, 37.84], [-5.44, 3.93, 35.22], [-3.46, 1.96, 33.85], [-5.45, 1.96, 32.75], [-3.48, 3.94, 32.57], [-5.51, 3.94, 31.59], [-3.76, 1.97, 30.14], [-1.62, 3.94, 50.76], [-11.16, 1.97, 49.42], [-1.62, 1.97, 48.15], [-11.16, 3.94, 48.15], [-1.63, 3.94, 46.87], [-11.15, 1.97, 45.59], [-1.62, 3.93, 42.97], [-11.16, 1.96, 41.68], [-1.62, 1.97, 40.4], [-11.15, 3.93, 40.41], [-1.62, 3.94, 39.13], [-11.15, 1.97, 37.84], [-1.62, 3.93, 35.22], [-11.23, 1.96, 33.8], [-1.63, 1.96, 32.44], [-11.22, 3.97, 32.57], [-1.61, 3.95, 30.91], [-10.9, 1.96, 30.21], [-9.25, 3.94, 50.76], [-7.34, 1.97, 49.42], [-9.25, 1.97, 48.15], [-7.35, 3.94, 48.15], [-9.25, 3.94, 46.87], [-7.34, 1.97, 45.59], [-9.25, 3.93, 42.97], [-7.34, 1.96, 41.68], [-9.25, 1.97, 40.4], [-7.34, 3.93, 40.41], [-9.25, 3.94, 39.13], [-7.34, 1.97, 37.84], [-9.25, 3.93, 35.22], [-7.35, 1.96, 34.1], [-9.22, 1.96, 32.79], [-7.35, 3.92, 32.83], [-9.2, 3.94, 31.59], [-7.36, 1.97, 30.29], [-5.44, 7.88, 50.76], [-3.53, 5.91, 49.42], [-5.44, 5.91, 48.15], [-3.53, 7.88, 48.15], [-5.44, 7.88, 46.87], [-3.53, 5.91, 45.59], [-5.44, 7.87, 42.97], [-3.53, 5.9, 41.68], [-5.44, 5.91, 40.4], [-3.52, 7.87, 40.41], [-5.43, 7.88, 39.13], [-3.53, 5.91, 37.84], [-5.44, 7.87, 35.22], [-3.45, 5.91, 33.85], [-5.44, 5.9, 32.77], [-3.48, 7.87, 32.57], [-5.51, -0.01, 31.59], [-3.82, 5.91, 30.12], [-1.62, 7.88, 50.76], [-11.16, 5.91, 49.42], [-1.62, 5.91, 48.15], [-11.16, 7.88, 48.15], [-1.63, 7.88, 46.87], [-11.15, 5.91, 45.59], [-1.62, 7.87, 42.97], [-11.16, 5.9, 41.68], [-1.62, 5.91, 40.4], [-11.15, 7.87, 40.41], [-1.62, 7.88, 39.13], [-11.15, 5.91, 37.84], [-1.62, 7.87, 35.22], [-11.23, 5.9, 33.88], [-1.61, 5.9, 32.39], [-11.22, 7.84, 32.57], [-1.61, 7.86, 30.91], [-10.88, 5.91, 29.93], [-9.25, 7.88, 50.76], [-7.34, 5.91, 49.42], [-9.25, 5.91, 48.15], [-7.35, 7.88, 48.15], [-9.25, 7.88, 46.87], [-7.34, 5.91, 45.59], [-9.25, 7.87, 42.97], [-7.34, 5.9, 41.68], [-9.25, 5.91, 40.4], [-7.34, 7.87, 40.41], [-9.25, 7.88, 39.13], [-7.34, 5.91, 37.84], [-9.25, 7.87, 35.22], [-7.35, 5.9, 34.07], [-9.27, 5.9, 32.77], [-7.35, 0.01, 32.83], [-9.2, 7.87, 31.59], [-7.34, 5.91, 30.37]], "largest_force_eV_per_A": 0.065}, "run_times": ["structure search with the learned potential PET-MAD and D3 (268 atoms): 596 s on 16 vCPUs (AMD EPYC).", "r²SCAN+rVV10 potentials and edges of a bulk crystal in our DFT code, 2 runs (6 to 20 atoms): 5 to 6 s each on 16 vCPUs (AMD EPYC).", "HSE06 band edges of a bulk crystal in our DFT code (20 atoms): 7 s on 60 vCPUs (AMD EPYC).", "HSE06 band edges of a bulk crystal in our DFT code (6 atoms): 5 s on 16 vCPUs (AMD EPYC).", "r²SCAN+rVV10 relaxation of a slab in our DFT code, 3 runs (108 to 268 atoms): 44 to 1,781 s each on 16 vCPUs (Intel Xeon).", "r²SCAN+rVV10 single point of a slab in our DFT code, 3 runs (108 to 268 atoms): 105 to 490 s each on 16 vCPUs (Intel Xeon)."]}